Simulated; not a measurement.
{"material": "P-3m1 HfTe₂(0001) on P2₁/m Bi₂In₄S₉(101)", "family": "metals on semiconductors and insulators", "design": {"substrate": "Bi2In4S9", "film": "HfTe2", "fit": 1}, "method": "One abrupt interface between two stoichiometric slabs in vacuum, at 0 K, with the film strained to the substrate. Indices are on the axes of each space group's standard setting. Each crystal was relaxed beforehand in r²SCAN+rVV10 in VASP. The learned potential PET-MAD ranked its faces and endings, and with D3 chose the arrangement, and but for magnetic metals and some other magnets set the film's thinning and inner displacements and each slab's far face, which DFT holds as they are. r²SCAN+rVV10 in our DFT code (PAW, 480 eV, dipole correction) relaxed up to 6 Å on each side of the interface, and the same atoms of each slab alone, for up to three pairs of endings. The values are those of the pair with the highest work of separation less the cost of its two cuts, which is the potential's less what the bare slabs gain in DFT. Band edges are those of the unstrained bulk crystals in HSE06, plus any spin–orbit shift from r²SCAN in VASP, lined up by the atoms' potentials in each slab's middle, and followed to the interface along any field there.", "check_against_measurements": {"summary": "The barriers were compared with published measurements on 249 pairs, whatever face was measured and with a pair's two barriers related by its measured gap, and were 0.45 eV off for electrons and 0.53 for holes (root mean square), with the largest misses on wide gaps. Their differences between two substrates under one metal beat predicting none, though for electrons only narrowly without the gaps of over 5 eV, but those between two metals on one substrate didn't: they were 0.44 eV off against 0.38, though 70% of those measured at 0.2 eV or more had the right sign. The works were compared with those of 62 pairs, mostly from liquid drops on ceramics or glass and then raised by 28% (the median by which the solid metals' calculated surface energies exceed their liquids' measured surface tensions), and were 0.76 J/m² too high on average, most of all on nitrides, SiC and diamond, and their differences were worse than predicting none (1.04 against 0.54 J/m²). The dipole is unchecked. Where two metals' barriers were calculated to differ by 0.65 eV or more, the measured difference was typically a third of that, so a ranking of metals is the calculation's, and may not hold in real contacts. The 25 electron barriers that were calculated at 0.6 eV or less, with 1.5 eV or more for holes, were 0.5 eV too low on average. About a fifth of the library was added after this comparison: most of its magnets, ordered alloys and semimetals, every crystal of over 24 atoms, and those with Pr, Nd or a noble gas. Eleven electron barriers with those metals, seven of them Cr's, were then 0.77 eV off, or 0.43 without Cr on BN, which was 2.2 eV too low. Three more were stopped unfinished.", "properties": {"electron barrier": {"bar": "missed, with an error in a change of substrate of 0.63 eV, against a bar of 0.40 and 1.31 for predicting no change", "least_change_taken_as_resolved": "0.65 eV"}, "hole barrier": {"bar": "missed, with an error in a change of substrate of 0.80 eV, against a bar of 0.40 and 1.71 for predicting no change", "least_change_taken_as_resolved": "0.8 eV"}}, "failed": {"a barrier's change between two metals on one substrate": "an error of 0.44 eV, against a bar of 0.40 and 0.38 for predicting no change", "work of separation": "an error in a change of 1.04 J/m², against a bar of 0.45 and 0.54 for predicting no change"}}, "warnings": ["Only those faces of Bi₂In₄S₉ that have small cells were tried, so it may have one of lower energy.", "Nothing tests how far the two crystals would react in time, or whether this interface could be grown. Other faces, endings or oxygen contents can give very different values."], "caution": "Some of these results are doubtful; see the notes after them.", "substrate": {"formula": "Bi2In4S9", "space_group": "P2_1/m", "lattice_lengths_A": [11.127, 3.925, 16.244], "face": "(101)", "cells_in_the_ending": 1, "outer_planes_before_relaxing": "Bi, S at 1.3 Å, S₃ at 1.9 Å, InS at 2.1 Å", "on_the_relaxed_bare_face": "each element's outermost atom lies at a depth of 0.0 Å for Bi, 1.0 Å for S and 2.3 Å for In", "hse06_gap_eV": 2.3, "r2scan_rvv10_gap_without_spin_orbit_coupling_eV": 2.06, "spin_orbit_coupling_included": true, "bare_ionisation_energy_eV": 5.7, "bare_electron_affinity_eV": 3.39}, "film": {"formula": "HfTe2", "space_group": "P-3m1", "lattice_lengths_A": [3.964, 3.964, 6.768], "face": "(0001)", "cells_in_the_ending": 1, "outer_planes_before_relaxing": "Te, Hf at 1.7 Å", "on_the_relaxed_bare_face": "each element's outermost atom lies at a depth of 0.0 Å for Te and 1.8 Å for Hf", "note": "The lattice lengths are the unstrained crystal's, and the bare levels the strained film's.", "bare_work_function_eV": 4.82}, "fit": "6 cells of HfTe₂(0001) on 1 of Bi₂In₄S₉(101), with [11-20] along [010], in 79.9 Å² and 126 atoms; the film is strained by −1.0% and −1.1% in the plane and +1.0% along its normal", "values": {"electron_barrier_eV": 1.66, "hole_barrier_eV": 0.65, "work_of_separation_J_per_m2": 0.26, "shortest_distance_across_A": 3.36, "interface_dipole_eV": -0.23}, "standard_errors": {}, "definitions": {"electron_barrier_eV": "The substrate's conduction edge less the Fermi level.", "hole_barrier_eV": "The Fermi level less the substrate's valence edge.", "work_of_separation_J_per_m2": "The energy to part the interface into two relaxed slabs, with the film still strained.", "shortest_distance_across_A": "The shortest distance between an atom of the substrate and one of the film.", "interface_dipole_eV": "How far joining raises the film's levels against the substrate's, from where a common vacuum level puts them."}, "search": ["the learned potential PET-MAD, with D3's dispersion, relaxed 32 placings, and has a work of separation of 0.29 J/m² for this one", "Bi₂In₄S₉ ends, before relaxing and in one cell of its face, in Bi, S at 1.3 Å, S₃ at 1.9 Å, InS at 2.1 Å", "HfTe₂ ends, before relaxing and in one cell of its face, in Te, Hf at 1.7 Å"], "other_endings": [], "bonding": "shortest distance across 3.36 Å (Te–Bi, the film's atom first); contacts within 1.17 times their covalent radii and 0.7 Å of both atoms' shortest: none", "structure": {"cell_A": [[3.925, 0.0, 0.0], [0.0, 20.365, 0.0], [0.0, 0.0, 53.76]], "symbols": "Bi S S S S S In Bi In In S In S S S S S S In S In In Bi In S S S S S Bi Bi S S S S S In Bi In In S In S S S S S S In S In In Bi In S S S S S Bi Bi S S S S S In Bi In In S In S S S S S S In S In In Bi In S S S S S Bi Te Hf Te Te Hf Te Te Hf Te Te Hf Te Te Hf Te Te Hf Te Te Hf Te Te Hf Te Te Hf Te Te Hf Te Te Hf Te Te Hf Te", "substrate_atoms": 90, "positions_from_the_learned_potential_A": [[1.0, 9.02, 7.05], [2.97, 10.3, 8.14], [2.94, 0.69, 8.57], [2.94, 14.18, 8.65], [1.01, 7.14, 8.7], [0.97, 17.4, 8.8], [0.98, 19.78, 9.37], [0.98, 12.88, 9.97], [2.93, 16.35, 10.07], [2.96, 8.15, 10.31], [0.98, 3.59, 10.21], [2.94, 2.07, 10.87], [0.99, 9.54, 11.13], [0.98, 14.91, 11.53], [0.98, 0.34, 11.68], [2.95, 6.34, 12.03], [2.94, 12.1, 12.07], [2.94, 17.48, 12.33], [0.98, 4.58, 12.55], [2.94, 3.06, 13.31], [0.98, 18.75, 13.34], [0.98, 10.61, 13.43], [2.94, 14.17, 13.61], [2.94, 7.15, 14.47], [2.94, 9.58, 14.72], [2.94, 20.08, 14.72], [0.98, 12.78, 14.87], [0.98, 5.74, 15.02], [0.98, 17.09, 15.38], [0.98, 1.9, 15.68], [2.94, 18.33, 16.72], [2.94, 3.14, 17.02], [2.94, 14.49, 17.39], [2.94, 7.45, 17.53], [0.98, 0.15, 17.68], [0.98, 10.65, 17.69], [0.98, 13.08, 17.93], [0.98, 6.06, 18.79], [2.94, 9.62, 18.97], [2.94, 1.48, 19.06], [0.98, 17.18, 19.1], [2.94, 15.57, 19.84], [0.98, 2.76, 20.03], [0.98, 8.13, 20.35], [0.98, 13.86, 20.39], [2.94, 19.99, 20.86], [2.94, 5.36, 20.9], [2.94, 10.72, 21.23], [0.98, 18.28, 21.41], [2.94, 16.68, 22.16], [0.98, 12.01, 22.19], [0.98, 3.87, 22.28], [2.94, 7.43, 22.46], [2.94, 0.41, 23.32], [2.94, 2.84, 23.57], [2.94, 13.33, 23.57], [0.98, 6.03, 23.72], [0.98, 19.36, 23.87], [0.98, 10.35, 24.23], [0.98, 15.52, 24.53], [2.94, 11.59, 25.57], [2.94, 16.76, 25.87], [2.94, 7.75, 26.24], [2.94, 0.71, 26.38], [0.98, 13.78, 26.53], [0.98, 3.91, 26.54], [0.98, 6.34, 26.78], [0.98, 19.68, 27.64], [2.94, 2.87, 27.82], [2.94, 15.1, 27.91], [0.98, 10.43, 27.95], [2.94, 8.89, 28.72], [0.98, 16.35, 28.94], [0.98, 1.37, 29.19], [0.98, 7.16, 29.23], [2.95, 13.16, 29.61], [2.94, 18.94, 29.73], [2.96, 4.02, 30.02], [0.98, 11.42, 30.38], [2.94, 9.92, 31.05], [1.0, 5.33, 30.97], [0.98, 17.53, 31.19], [2.94, 0.63, 31.28], [2.94, 14.1, 31.92], [2.94, 16.48, 32.49], [2.96, 6.25, 32.56], [0.98, 19.68, 32.6], [0.98, 12.83, 32.72], [1.0, 3.01, 32.72], [2.96, 4.14, 34.0], [1.03, 0.24, 46.71], [2.99, 19.48, 44.94], [2.99, 1.38, 43.17], [1.02, 0.13, 39.8], [2.98, 19.38, 37.97], [2.98, 1.4, 36.31], [2.99, 3.64, 46.71], [1.03, 2.51, 44.94], [1.03, 4.77, 43.17], [2.98, 3.6, 39.9], [1.02, 2.41, 38.16], [1.01, 4.86, 36.57], [1.03, 7.03, 46.71], [2.99, 5.91, 44.94], [2.99, 8.17, 43.17], [1.01, 7.15, 40.03], [2.97, 6.03, 38.33], [2.98, 8.15, 36.41], [2.99, 10.43, 46.71], [1.03, 9.3, 44.94], [1.03, 11.56, 43.17], [2.98, 10.51, 39.88], [1.02, 9.38, 38.13], [1.02, 11.52, 36.26], [1.03, 13.82, 46.71], [2.99, 12.7, 44.94], [2.99, 14.95, 43.17], [1.02, 13.85, 39.77], [2.98, 12.7, 38.0], [2.98, 14.91, 36.16], [2.99, 17.22, 46.71], [1.03, 16.09, 44.94], [1.03, 18.35, 43.17], [2.98, 17.16, 39.73], [1.02, 16.04, 37.93], [1.02, 18.33, 36.17]], "relaxed_positions_A": [[1.0, 9.02, 7.05], [2.97, 10.3, 8.14], [2.94, 0.69, 8.57], [2.94, 14.18, 8.65], [1.01, 7.14, 8.7], [0.97, 17.4, 8.8], [0.98, 19.78, 9.37], [0.98, 12.88, 9.97], [2.93, 16.35, 10.07], [2.96, 8.15, 10.31], [0.98, 3.59, 10.21], [2.94, 2.07, 10.87], [0.99, 9.54, 11.13], [0.98, 14.91, 11.53], [0.98, 0.34, 11.68], [2.95, 6.34, 12.03], [2.94, 12.1, 12.07], [2.94, 17.48, 12.33], [0.98, 4.58, 12.55], [2.94, 3.06, 13.31], [0.98, 18.75, 13.34], [0.98, 10.61, 13.43], [2.94, 14.17, 13.61], [2.94, 7.15, 14.47], [2.94, 9.58, 14.72], [2.94, 20.08, 14.72], [0.98, 12.78, 14.87], [0.98, 5.74, 15.02], [0.98, 17.09, 15.38], [0.98, 1.9, 15.68], [2.94, 18.33, 16.72], [2.94, 3.14, 17.02], [2.94, 14.49, 17.39], [2.94, 7.45, 17.53], [0.98, 0.15, 17.68], [0.98, 10.65, 17.69], [0.98, 13.08, 17.93], [0.98, 6.06, 18.79], [2.94, 9.62, 18.97], [2.94, 1.48, 19.06], [0.98, 17.18, 19.1], [2.94, 15.57, 19.84], [0.98, 2.76, 20.03], [0.98, 8.13, 20.35], [0.98, 13.86, 20.39], [2.94, 19.99, 20.86], [2.94, 5.36, 20.9], [2.94, 10.72, 21.23], [0.98, 18.28, 21.41], [2.94, 16.68, 22.16], [0.98, 12.01, 22.19], [0.98, 3.87, 22.28], [2.94, 7.43, 22.46], [2.94, 0.41, 23.32], [2.94, 2.84, 23.57], [2.94, 13.33, 23.57], [0.98, 6.03, 23.72], [0.98, 19.36, 23.87], [0.98, 10.35, 24.23], [0.98, 15.52, 24.53], [2.94, 11.59, 25.57], [2.94, 16.76, 25.87], [2.94, 7.75, 26.24], [2.94, 0.71, 26.38], [0.98, 13.78, 26.53], [0.98, 3.91, 26.54], [0.98, 6.34, 26.78], [0.98, 19.68, 27.64], [2.94, 2.87, 27.82], [2.94, 15.1, 27.91], [0.98, 10.43, 27.95], [2.94, 8.9, 28.71], [0.98, 16.31, 28.98], [0.98, 1.37, 29.2], [0.98, 7.17, 29.23], [2.94, 13.16, 29.63], [2.95, 18.92, 29.75], [2.95, 4.02, 30.03], [0.98, 11.42, 30.38], [2.94, 9.91, 31.07], [0.99, 5.35, 30.94], [0.98, 17.52, 31.2], [2.95, 0.61, 31.28], [2.94, 14.09, 31.93], [2.94, 16.47, 32.51], [2.96, 6.25, 32.56], [0.98, 19.67, 32.63], [0.98, 12.83, 32.76], [1.0, 2.99, 32.72], [2.96, 4.14, 33.97], [1.01, 0.25, 46.71], [2.97, 19.49, 44.94], [2.97, 1.38, 43.17], [1.01, 0.14, 39.82], [2.97, 19.41, 37.99], [2.97, 1.43, 36.34], [2.97, 3.64, 46.71], [1.01, 2.52, 44.94], [1.01, 4.78, 43.17], [2.97, 3.6, 39.95], [1.01, 2.45, 38.19], [1.01, 4.86, 36.6], [1.01, 7.04, 46.71], [2.97, 5.91, 44.94], [2.97, 8.17, 43.17], [1.01, 7.14, 40.05], [2.97, 6.0, 38.35], [2.97, 8.14, 36.44], [2.97, 10.43, 46.71], [1.01, 9.31, 44.94], [1.01, 11.57, 43.17], [2.97, 10.51, 39.88], [1.01, 9.36, 38.14], [1.01, 11.51, 36.27], [1.01, 13.83, 46.71], [2.97, 12.7, 44.94], [2.97, 14.96, 43.17], [1.01, 13.85, 39.76], [2.97, 12.7, 38.0], [2.97, 14.91, 36.17], [2.97, 17.22, 46.71], [1.01, 16.09, 44.94], [1.01, 18.35, 43.17], [2.97, 17.16, 39.73], [1.01, 16.06, 37.92], [1.01, 18.36, 36.19]], "largest_force_eV_per_A": 0.033}, "notes_on_the_results": {"known_limit": "Against measurements of liquid metals on crystals with a gap, this method's works of separation did worse than predicting no change. They are those of ideal, clean faces, and can be many times the measured ones, above all on diamond, SiC and nitrides. Bi₂In₄S₉'s gap here, which adds spin–orbit shifts from r²SCAN in VASP to HSE06's edges at a set of k-points, is probably wider than HSE06's own. ", "warnings": ["Alone, the slab of Bi₂In₄S₉ has states deep in its gap, as a face that isn't fully reconstructed does. Its bare levels, the dipole and the work may therefore be far from a real surface's, and so may the line-up where the crystals hardly bond.", "HfTe₂ has few states at its Fermi level, which its faces, strain or doping can therefore move, and it's calculated without spin–orbit coupling."]}, "run_times": ["structure search with the learned potential PET-MAD and D3 (126 atoms): 250 s on 16 vCPUs (AMD EPYC).", "r²SCAN+rVV10 potentials and edges of a bulk crystal in our DFT code (30 atoms): 28 s on 16 vCPUs (AMD EPYC).", "HSE06 band edges of a bulk crystal in our DFT code (30 atoms): 12 s on 60 vCPUs (AMD EPYC).", "r²SCAN+rVV10 relaxation of a slab in our DFT code, 3 runs (36 to 126 atoms): 30 to 1,004 s each on 16 vCPUs (AMD EPYC, Intel Xeon).", "r²SCAN+rVV10 single point of a slab in our DFT code (126 atoms): 421 s on 60 vCPUs (Intel Xeon).", "r²SCAN+rVV10 single point of a slab in our DFT code, 2 runs (36 to 90 atoms): 161 to 204 s each on 16 vCPUs (AMD EPYC, Intel Xeon)."]}